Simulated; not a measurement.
{"formula": "Mg2Se3O8", "space_group": "C2/c", "property": "elastic stiffness", "method": {"name": "r²SCAN, from the stresses under strains of about 1% with the atoms relaxed, at 0 K", "program": "dft", "known_error": "In our tests of r²SCAN on semiconductors and insulators without moments, the bulk modulus was typically 6% from the measured one (167 crystals), and the shear modulus 4%, mostly too high (57)."}, "notes": ["The constants are the independent ones, in Voigt's notation, with x along a and y in the plane of a and b.", "The first three moduli are a polycrystal's, as Hill's means of Reuss's and Voigt's bounds, and they give the sound speeds and the Debye temperature. The hydrostatic bulk modulus is a single crystal's, in the limit of zero pressure. The minimum conductivity is Cahill's estimate of what vibrations alone would carry in the same solid fully disordered, at high temperature, and isn't the crystal's.", "An elastically stable crystal can still have unstable vibrations.", "The remaining notes are on the crystal's structure and ground state.", "The gap in r²SCAN is typically 20 to 30% too narrow, by our tests."], "caution": "The crystal's structure or ground state is in some doubt; see the notes after the results.", "values": {"bulk_modulus_GPa": 42.1, "shear_modulus_GPa": 28.5, "young_modulus_GPa": 69.8, "poisson_ratio": 0.22, "elastically_stable": true, "elastic_constants_GPa": {"C11": 77.8, "C12": 21.0, "C13": 22.9, "C22": 91.2, "C23": 14.4, "C33": 94.9, "C44": 27.7, "C55": 39.5, "C66": 16.2, "C15": -2.0, "C25": 4.8, "C35": -12.4, "C46": -3.1}, "density_g_per_cm3": 3.66, "hydrostatic_bulk_modulus_GPa": 42.0, "bulk_modulus_bounds_GPa": [42.0, 42.3], "shear_modulus_bounds_GPa": [26.7, 30.4], "universal_anisotropy_index": 0.71, "bulk_over_shear_modulus": 1.48, "young_moduli_along_x_y_z_GPa": [68.8, 83.7, 83.5], "linear_compressibilities_along_x_y_z_per_TPa": [8.61, 7.69, 7.54], "longitudinal_sound_speed_km_per_s": 4.68, "transverse_sound_speed_km_per_s": 2.79, "mean_sound_speed_km_per_s": 3.09, "debye_temperature_K": 378, "minimum_lattice_thermal_conductivity_W_per_m_K": 0.96}, "structure": {"cell": {"a": 12.593, "b": 5.251, "c": 11.558, "beta": 100.65}, "sites": [["Mg", "8f", 0.2355, 0.1637, 0.3567], ["Se", "4e", 0, 0.8831, 0.25], ["Se", "8f", 0.1463, 0.1405, 0.0682], ["O", "8f", 0.0773, 0.0771, 0.344], ["O", "8f", 0.1129, 0.1378, 0.637], ["O", "8f", 0.2035, 0.3171, 0.1875], ["O", "8f", 0.2421, 0.4929, 0.4664]], "relaxed_in": "r²SCAN", "starting_structure": "a guess, made by putting other elements into another crystal's structure, and relaxing or resizing it with learned potentials"}, "ground_state": {"method": "r²SCAN", "program": "dft", "energy_above_hull_meV_per_atom": 21, "magnetic_order": "none"}, "notes_on_the_results": {"notes": ["The remaining notes are on the crystal's structure and ground state.", "Learned potentials relaxed some other structures of this formula and put them higher, and DFT didn't calculate them, so one may still be lower."]}, "run_times": {"this_property": ["r²SCAN relaxation in a fixed cell for the elastic constants, 9 runs (26 atoms, 60 k-points): from 18 s (3 steps) to 45 s (7 steps) on 16 vCPUs (AMD EPYC), summing to 4.7 min."]}}